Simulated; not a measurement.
{"formula": "Sc10Sn3As3", "space_group": "P-62m", "property": "orbital make-up of the electronic states", "method": {"name": "r²SCAN, with Löwdin's projections of the states", "program": "our DFT code", "known_error": "In our tests on 61 crystals, our DFT code and VASP agreed within 0.05 eV on a centre and 1 point on a share nine times in ten, but another choice of orbitals often changes a share by 10 to 60% of itself, and typically moves a centre by 0.1 eV, or by 0.3 for an early metal's d and 0.7 for a metal's p."}, "notes": ["Our DFT code projects the states on free atoms' orbitals, made orthogonal by Löwdin's method, and our own script averages over energy, so counts and shares are approximate.", "A shell's centre is the mean energy of the middle 80% of its filled states, over all its element's atoms, and its marks are the means around their 10% and 90% points. Its count includes its share of the bonds, so a formally empty shell has one too.", "Energies are from the Fermi level, and states are counted down to −17 eV. A shell may have gaps between its marks, so its centre is a mean and needn't be a level. Weight in a distant band can pull a mark far out, and the centre too.", "Densities of states are of both spins, and are converged to about 5%, except beside narrow peaks and in dips. Those at the Fermi level are averaged over about 0.1 eV, so beside a steep edge they take in its tail.", "The rest of the states lies in shells that aren't named, such as most elements' outer s, or in no orbital, as between the atoms. Most metals' empty p shells aren't projected on, so their neighbours' counts and shares take in part of that weight.", "The d shell of Sc is wide enough to take in part of the neighbours' states, so its weight in the filled states and at the Fermi level can be too high.", "These states are calculated without spin–orbit coupling, which would split Sn 5p."], "caution": "The crystal's structure or ground state is in some doubt; see the notes after the results.", "structure": {"cell": {"a": 8.185, "c": 5.909}, "sites": [["Sc", "3f", 0.2403, 0, 0], ["Sc", "3g", 0.7564, 0, 0.5], ["Sc", "4h", "1/3", "2/3", 0.2596], ["Sn", "3f", 0.6064, 0, 0], ["As", "3g", 0.3838, 0, 0.5]], "relaxed_in": "r²SCAN", "starting_structure": "a guess, made by putting other elements into a known structure and scaling its cell"}, "values": {"filled_shells": {"Sc 3d": {"electrons_per_atom": 1.9, "centre_eV": -1.73, "lower_mark_eV": -5.3, "upper_mark_eV": -0.2}, "Sn 5s": {"electrons_per_atom": 1.4, "centre_eV": -8.04, "lower_mark_eV": -8.6, "upper_mark_eV": -5.6}, "Sn 5p": {"electrons_per_atom": 3.4, "centre_eV": -2.55, "lower_mark_eV": -4.6, "upper_mark_eV": -1.3}, "As 4s": {"electrons_per_atom": 1.6, "centre_eV": -11.62, "lower_mark_eV": -11.9, "upper_mark_eV": -9.6}, "As 4p": {"electrons_per_atom": 4.0, "centre_eV": -3.63, "lower_mark_eV": -4.9, "upper_mark_eV": -1.9}}, "states_at_the_fermi_level_per_eV_per_atom": 0.63, "mean_states_per_eV_per_atom_in_ranges_from_the_fermi_level": {"−1.5 to 0 eV": 0.52, "−0.3 to 0 eV": 0.61, "0 to 0.3 eV": 0.68, "0 to 1.5 eV": 0.9}, "shares_at_the_fermi_level_percent": {"Sc 3d": 90, "Sn 5p": 2, "As 4p": 1, "the rest": 7}, "states_at_the_fermi_level_per_eV_per_atom_of_its_element": {"Sc 3d": 0.91, "Sn 5s": 0.004, "Sn 5p": 0.071, "As 4s": 0.004, "As 4p": 0.042}}, "ground_state": {"method": "r²SCAN", "program": "our DFT code", "energy_above_hull_meV_per_atom": 48, "magnetic_order": "antiferromagnetic"}, "notes_on_the_results": {"notes": ["Within 1.5 eV of the Fermi level the density of states, per eV and atom and averaged over about 0.1 eV, is highest (1.24) at +0.95 eV. Within 1.5 eV of the Fermi level it is lowest (0.15) at −1.00 eV.", "The remaining notes are on the crystal's structure and ground state.", "Only some starts reach its moments, and DFT often gives such a metal moments that the real one lacks, so this one's may not be real."]}, "run_times": {"this_property": ["Our DFT code, r²SCAN single point with density of states (16 atoms, 150 k-points, 1,100-point k-mesh for the density of states, spin-polarised): 96 s on 16 vCPUs (AMD EPYC)."]}}